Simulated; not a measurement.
{"material": "P6₃/mmc La(0001) on Pm-3m LaAlO₃(110)", "family": "metals on semiconductors and insulators", "design": {"substrate": "LaAlO3 Pm-3m", "film": "La", "fit": 1}, "method": "One abrupt interface between two stoichiometric slabs in vacuum, at 0 K, with the film strained to the substrate. Indices are on the axes of each space group's standard setting. Each crystal was relaxed beforehand in r²SCAN+rVV10 in VASP. The learned potential PET-MAD ranked its faces and endings, and with D3 chose the arrangement, and but for magnetic metals and some other magnets set the film's thinning and inner displacements and each slab's far face, which DFT holds as they are. r²SCAN+rVV10 in our DFT code (PAW, 480 eV, dipole correction) relaxed up to 6 Å on each side of the interface, and the same atoms of each slab alone, for up to three pairs of endings. The values are those of the pair with the highest work of separation less the cost of its two cuts, which is the potential's less what the bare slabs gain in DFT. Band edges are those of the unstrained bulk crystals in HSE06, plus any spin–orbit shift from r²SCAN in VASP, lined up by the atoms' potentials in each slab's middle, and followed to the interface along any field there.", "check_against_measurements": {"summary": "The barriers were compared with published measurements on 249 pairs, whatever face was measured and with a pair's two barriers related by its measured gap, and were 0.45 eV off for electrons and 0.53 for holes (root mean square), with the largest misses on wide gaps. Their differences between two substrates under one metal beat predicting none, though for electrons only narrowly without the gaps of over 5 eV, but those between two metals on one substrate didn't: they were 0.44 eV off against 0.38, though 70% of those measured at 0.2 eV or more had the right sign. The works were compared with those of 62 pairs, mostly from liquid drops on ceramics or glass and then raised by 28% (the median by which the solid metals' calculated surface energies exceed their liquids' measured surface tensions), and were 0.76 J/m² too high on average, most of all on nitrides, SiC and diamond, and their differences were worse than predicting none (1.04 against 0.54 J/m²). The dipole is unchecked. Where two metals' barriers were calculated to differ by 0.65 eV or more, the measured difference was typically a third of that, so a ranking of metals is the calculation's, and may not hold in real contacts. The 25 electron barriers that were calculated at 0.6 eV or less, with 1.5 eV or more for holes, were 0.5 eV too low on average. About a fifth of the library was added after this comparison: most of its magnets, ordered alloys and semimetals, every crystal of over 24 atoms, and those with Pr, Nd or a noble gas. Eleven electron barriers with those metals, seven of them Cr's, were then 0.77 eV off, or 0.43 without Cr on BN, which was 2.2 eV too low. Three more were stopped unfinished.", "properties": {"electron barrier": {"bar": "missed, with an error in a change of substrate of 0.63 eV, against a bar of 0.40 and 1.31 for predicting no change", "least_change_taken_as_resolved": "0.65 eV"}, "hole barrier": {"bar": "missed, with an error in a change of substrate of 0.80 eV, against a bar of 0.40 and 1.71 for predicting no change", "least_change_taken_as_resolved": "0.8 eV"}}, "failed": {"a barrier's change between two metals on one substrate": "an error of 0.44 eV, against a bar of 0.40 and 0.38 for predicting no change", "work of separation": "an error in a change of 1.04 J/m², against a bar of 0.45 and 0.54 for predicting no change"}}, "known_limit": "Against measurements of liquid metals on crystals with a gap, this method's works of separation did worse than predicting no change. They are those of ideal, clean faces, and can be many times the measured ones, above all on diamond, SiC and nitrides.", "warnings": ["Nothing tests how far the two crystals would react in time, or whether this interface could be grown. Other faces, endings or oxygen contents can give very different values."], "caution": "Some of these results are doubtful; see the notes after them.", "substrate": {"formula": "LaAlO3", "space_group": "Pm-3m", "lattice_lengths_A": [3.775, 3.775, 3.775], "face": "(110)", "cells_in_the_ending": 1, "outer_planes_before_relaxing": "O, LaAlO at 1.3 Å, O₂ at 2.7 Å (the cut goes through a plane of O₂, and leaves it partly filled, with O)", "on_the_relaxed_bare_face": "each element's outermost atom lies at a depth of 0.0 Å for O, 0.9 Å for La and 1.1 Å for Al", "hse06_gap_eV": 4.87, "r2scan_rvv10_gap_without_spin_orbit_coupling_eV": 4.0, "spin_orbit_coupling_included": true, "bare_ionisation_energy_eV": 7.39, "bare_electron_affinity_eV": 2.52}, "film": {"formula": "La", "space_group": "P6_3/mmc", "lattice_lengths_A": [3.75, 3.75, 11.956], "face": "(0001)", "cells_in_the_ending": 1, "outer_planes_before_relaxing": "La, La at 3.0 Å", "note": "The lattice lengths are the unstrained crystal's, and the bare levels the strained film's.", "bare_work_function_eV": 3.39}, "fit": "10 cells of La(0001) on 6 of LaAlO₃(110), with [1-100] along [1-11], in 120.9 Å² and 250 atoms; the film is strained by +0.7% and −1.4% in the plane and +0.5% along its normal", "values": {"electron_barrier_eV": 0.57, "hole_barrier_eV": 4.3, "work_of_separation_J_per_m2": 1.86, "shortest_distance_across_A": 2.45, "interface_dipole_eV": 0.3}, "standard_errors": {}, "definitions": {"electron_barrier_eV": "The substrate's conduction edge less the Fermi level.", "hole_barrier_eV": "The Fermi level less the substrate's valence edge.", "work_of_separation_J_per_m2": "The energy to part the interface into two relaxed slabs, with the film still strained.", "shortest_distance_across_A": "The shortest distance between an atom of the substrate and one of the film.", "interface_dipole_eV": "How far joining raises the film's levels against the substrate's, from where a common vacuum level puts them."}, "search": ["the learned potential PET-MAD, with D3's dispersion, relaxed 32 placings, and has a work of separation of 1.92 J/m² for this one", "LaAlO₃ ends, before relaxing and in one cell of its face, in O, LaAlO at 1.3 Å, O₂ at 2.7 Å (the cut goes through a plane of O₂, and leaves it partly filled, with O)", "La ends, before relaxing and in one cell of its face, in La, La at 3.0 Å"], "other_endings": [], "bonding": "shortest distance across 2.45 Å (La–O, the film's atom first); contacts within 1.17 times their covalent radii and 0.7 Å of both atoms' shortest: La–O 18.2 per nm² at 2.45–2.68 Å, La–Al 5.0 per nm² at 3.15–3.26 Å", "structure": {"cell_A": [[3.775, 5.338, 0.0], [-15.099, 10.677, 0.0], [0.0, 0.0, 43.2]], "symbols": "O La Al O O O La Al O O O La Al O O O La Al O O O La Al O O O La Al O O O La Al O O O La Al O O O La Al O O O La Al O O O La Al O O O La Al O O O La Al O O O La Al O O O La Al O O O La Al O O O La Al O O O La Al O O O La Al O O O La Al O O O La Al O O O La Al O O O La Al O O O La Al O O O La Al O O O La Al O O O La Al O O O La Al O O O La Al O O O La Al O O O La Al O O O La Al O O O La Al O O O La Al O O O La Al O O O La Al O O O La Al O O O La Al O O O La Al O O O La Al O O O La Al O O O La Al O O La La La La La La La La La La La La La La La La La La La La La La La La La La La La La La La La La La La La La La La La", "substrate_atoms": 210, "positions_from_the_learned_potential_A": [[-13.21, 9.66, 7.3], [-11.32, 15.95, 8.26], [-9.44, 13.5, 8.37], [-11.32, 13.21, 8.2], [-9.44, 11.96, 9.51], [-9.44, 14.57, 9.82], [-11.33, 13.32, 11.01], [-13.21, 10.68, 10.98], [0.0, 0.02, 10.98], [-13.21, 9.4, 12.39], [-9.44, 12.06, 12.27], [-11.32, 10.68, 13.66], [-9.44, 13.35, 13.66], [-11.32, 13.35, 13.66], [-9.44, 12.01, 14.99], [-13.21, 9.34, 14.99], [-11.32, 13.35, 16.33], [-9.44, 10.68, 16.33], [-11.32, 10.68, 16.33], [-13.21, 9.34, 17.66], [-9.44, 12.01, 17.66], [-11.32, 10.68, 19.0], [-9.44, 13.35, 19.0], [-11.32, 13.35, 19.0], [-9.44, 12.04, 20.39], [-13.21, 9.35, 20.33], [-11.34, 13.34, 21.61], [-9.45, 10.66, 21.67], [-11.33, 10.69, 21.68], [-9.44, 14.64, 22.96], [-9.44, 11.91, 23.14], [-11.32, 10.62, 24.32], [-9.44, 13.39, 24.26], [-11.29, 13.25, 24.35], [-9.44, 14.67, 25.65], [-5.66, 9.66, 7.3], [-7.55, 10.61, 8.26], [-5.66, 8.16, 8.37], [-7.55, 7.87, 8.2], [-5.66, 6.62, 9.51], [-5.66, 9.23, 9.82], [-7.55, 7.99, 11.01], [-5.66, 10.68, 10.98], [-7.55, 10.7, 10.98], [-5.66, 9.4, 12.39], [-5.66, 6.72, 12.27], [-7.55, 5.34, 13.66], [-5.66, 8.01, 13.66], [-7.55, 8.01, 13.66], [-5.66, 6.67, 14.99], [-5.66, 9.34, 14.99], [-7.55, 8.01, 16.33], [-5.66, 5.34, 16.33], [-7.55, 5.34, 16.33], [-5.66, 9.34, 17.66], [-5.66, 6.67, 17.66], [-7.55, 5.34, 19.0], [-5.66, 8.01, 19.0], [-7.55, 8.01, 19.0], [-5.66, 6.7, 20.39], [-5.66, 9.35, 20.34], [-7.54, 8.0, 21.64], [-5.66, 5.33, 21.68], [-7.55, 5.34, 21.7], [-5.68, 9.28, 22.97], [-5.66, 6.61, 23.12], [-3.77, 10.63, 24.32], [-5.67, 8.0, 24.38], [-7.57, 7.98, 24.35], [-5.66, 9.44, 25.63], [-9.44, 9.66, 7.3], [-11.32, 10.61, 8.26], [-9.44, 8.16, 8.37], [-7.55, 13.21, 8.2], [-5.66, 11.96, 9.51], [-9.44, 9.23, 9.82], [-7.55, 13.32, 11.01], [-9.44, 10.68, 10.98], [-11.32, 10.7, 10.98], [-9.44, 9.4, 12.39], [-9.44, 6.72, 12.27], [-7.55, 10.68, 13.66], [-9.44, 8.01, 13.66], [-11.32, 8.01, 13.66], [-9.44, 6.67, 14.99], [-9.44, 9.34, 14.99], [-7.55, 13.35, 16.33], [-5.66, 10.68, 16.33], [-7.55, 10.68, 16.33], [-9.44, 9.34, 17.66], [-9.44, 6.67, 17.66], [-7.55, 10.68, 19.0], [-9.44, 8.01, 19.0], [-7.55, 13.35, 19.0], [-9.44, 6.7, 20.39], [-9.44, 9.36, 20.32], [-11.31, 8.0, 21.6], [-5.66, 10.66, 21.68], [-7.56, 10.68, 21.69], [-9.47, 9.26, 22.93], [-5.67, 11.93, 23.11], [-7.55, 10.61, 24.29], [-9.46, 7.99, 24.32], [-7.59, 13.26, 24.35], [-9.5, 9.37, 25.56], [-5.66, 4.32, 7.3], [-3.77, 10.61, 8.26], [-1.89, 8.16, 8.37], [-3.77, 7.87, 8.2], [-1.89, 6.62, 9.51], [-1.89, 9.23, 9.82], [-3.78, 7.99, 11.01], [-5.66, 5.34, 10.98], [-7.55, 5.36, 10.98], [-5.66, 4.06, 12.39], [-1.89, 6.72, 12.27], [-3.77, 5.34, 13.66], [-1.89, 8.01, 13.66], [-3.77, 8.01, 13.66], [-1.89, 6.67, 14.99], [-5.66, 4.0, 14.99], [-3.77, 8.01, 16.33], [-1.89, 5.34, 16.33], [-3.77, 5.34, 16.33], [-1.89, 9.34, 17.66], [-1.89, 6.67, 17.66], [-3.77, 5.34, 19.0], [-1.89, 8.01, 19.0], [-3.77, 8.01, 19.0], [-1.88, 6.7, 20.39], [-5.65, 4.01, 20.34], [-3.78, 8.01, 21.66], [-1.88, 5.34, 21.67], [-3.77, 5.36, 21.69], [-1.85, 9.29, 22.99], [-1.86, 6.61, 23.12], [-3.78, 5.31, 24.32], [-1.87, 7.99, 24.39], [-3.77, 7.98, 24.35], [-5.65, 4.08, 25.66], [1.89, 4.32, 7.3], [0.0, 5.28, 8.26], [1.89, 2.82, 8.37], [0.0, 2.53, 8.2], [-13.21, 11.96, 9.51], [1.89, 3.9, 9.82], [-0.0, 2.65, 11.01], [1.89, 5.34, 10.98], [0.0, 5.36, 10.98], [1.89, 4.06, 12.39], [-13.21, 12.06, 12.27], [0.0, 0.0, 13.66], [1.89, 2.67, 13.66], [0.0, 2.67, 13.66], [-13.21, 12.01, 14.99], [1.89, 4.0, 14.99], [0.0, 2.67, 16.33], [-13.21, 10.68, 16.33], [0.0, 0.0, 16.33], [1.89, 4.0, 17.66], [-13.21, 12.01, 17.66], [0.0, 0.0, 19.0], [1.89, 2.67, 19.0], [0.0, 2.67, 19.0], [-13.22, 12.04, 20.38], [1.89, 4.01, 20.33], [0.01, 2.67, 21.61], [-13.21, 10.67, 21.67], [-0.0, 0.01, 21.69], [1.89, 3.93, 22.95], [-13.21, 11.93, 23.11], [-11.34, 15.96, 24.32], [-13.2, 13.31, 24.34], [-0.01, 2.59, 24.36], [1.91, 4.01, 25.57], [-1.89, 4.32, 7.3], [-3.77, 5.28, 8.26], [-1.89, 2.82, 8.37], [0.0, 7.87, 8.2], [1.89, 6.62, 9.51], [-1.89, 3.9, 9.82], [-0.0, 7.99, 11.01], [-1.89, 5.34, 10.98], [-3.77, 5.36, 10.98], [-1.89, 4.06, 12.39], [-1.89, 1.38, 12.27], [0.0, 5.34, 13.66], [-1.89, 2.67, 13.66], [-3.77, 2.67, 13.66], [-1.89, 1.33, 14.99], [-1.89, 4.0, 14.99], [-0.0, 8.01, 16.33], [1.89, 5.34, 16.33], [0.0, 5.34, 16.33], [-1.89, 4.0, 17.66], [-1.89, 1.33, 17.66], [0.0, 5.34, 19.0], [-1.89, 2.67, 19.0], [-0.0, 8.01, 19.0], [-1.88, 1.37, 20.39], [-1.88, 4.02, 20.34], [-0.02, 8.01, 21.62], [1.89, 5.33, 21.67], [0.01, 5.35, 21.69], [-1.87, 3.97, 22.96], [1.89, 6.59, 23.15], [0.02, 5.28, 24.31], [-1.87, 2.73, 24.28], [0.04, 7.95, 24.39], [-1.85, 4.01, 25.66], [2.52, 5.66, 35.9], [1.26, 3.85, 33.13], [-0.65, 7.82, 30.18], [-1.83, 5.66, 27.65], [-0.5, 7.79, 35.9], [-1.76, 5.99, 33.13], [-3.89, 9.42, 30.14], [-3.76, 8.08, 26.92], [-0.88, 4.06, 35.9], [-2.13, 2.25, 33.13], [-4.07, 5.82, 30.46], [-3.71, 2.74, 26.95], [-3.52, 9.93, 35.9], [-4.78, 8.12, 33.13], [-6.48, 12.11, 30.31], [-5.7, 10.95, 27.65], [-3.9, 6.19, 35.9], [-5.15, 4.39, 33.13], [-6.96, 8.22, 30.17], [-5.65, 5.66, 27.6], [-6.54, 12.06, 35.9], [-7.8, 10.26, 33.13], [-9.48, 14.2, 30.33], [-11.3, 8.2, 26.95], [-6.92, 8.33, 35.9], [-8.17, 6.52, 33.13], [-9.73, 10.69, 29.48], [-7.66, 8.22, 26.91], [-9.56, 14.2, 35.9], [-10.82, 12.39, 33.13], [2.2, 5.53, 29.57], [-11.4, 13.55, 26.95], [-9.94, 10.46, 35.9], [-11.19, 8.66, 33.13], [-12.87, 12.63, 30.25], [-13.23, 11.01, 27.71], [-12.96, 12.6, 35.9], [-14.21, 10.79, 33.13], [-0.89, 3.64, 30.34], [0.11, 2.86, 26.95]], "relaxed_positions_A": [[-13.21, 9.66, 7.3], [-11.32, 15.95, 8.26], [-9.44, 13.5, 8.37], [-11.32, 13.21, 8.2], [-9.44, 11.96, 9.51], [-9.44, 14.57, 9.82], [-11.33, 13.32, 11.01], [-13.21, 10.68, 10.98], [0.0, 0.02, 10.98], [-13.21, 9.4, 12.39], [-9.44, 12.06, 12.27], [-11.32, 10.68, 13.66], [-9.44, 13.35, 13.66], [-11.32, 13.35, 13.66], [-9.44, 12.01, 14.99], [-13.21, 9.34, 14.99], [-11.32, 13.35, 16.33], [-9.44, 10.68, 16.33], [-11.32, 10.68, 16.33], [-13.21, 9.34, 17.66], [-9.44, 12.01, 17.66], [-11.32, 10.68, 19.0], [-9.44, 13.35, 19.0], [-11.32, 13.35, 19.0], [-9.44, 12.04, 20.36], [-13.22, 9.36, 20.31], [-11.32, 13.34, 21.66], [-9.45, 10.67, 21.67], [-11.33, 10.68, 21.65], [-9.44, 14.62, 22.95], [-9.46, 11.95, 23.08], [-11.3, 10.68, 24.44], [-9.45, 13.39, 24.3], [-11.32, 13.31, 24.33], [-9.43, 14.75, 25.66], [-5.66, 9.66, 7.3], [-7.55, 10.61, 8.26], [-5.66, 8.16, 8.37], [-7.55, 7.87, 8.2], [-5.66, 6.62, 9.51], [-5.66, 9.23, 9.82], [-7.55, 7.99, 11.01], [-5.66, 10.68, 10.98], [-7.55, 10.7, 10.98], [-5.66, 9.4, 12.39], [-5.66, 6.72, 12.27], [-7.55, 5.34, 13.66], [-5.66, 8.01, 13.66], [-7.55, 8.01, 13.66], [-5.66, 6.67, 14.99], [-5.66, 9.34, 14.99], [-7.55, 8.01, 16.33], [-5.66, 5.34, 16.33], [-7.55, 5.34, 16.33], [-5.66, 9.34, 17.66], [-5.66, 6.67, 17.66], [-7.55, 5.34, 19.0], [-5.66, 8.01, 19.0], [-7.55, 8.01, 19.0], [-5.66, 6.7, 20.36], [-5.66, 9.37, 20.31], [-7.55, 8.0, 21.65], [-5.66, 5.33, 21.68], [-7.55, 5.35, 21.66], [-5.67, 9.28, 22.94], [-5.66, 6.62, 23.08], [-3.77, 10.69, 24.37], [-5.67, 8.04, 24.31], [-7.56, 7.98, 24.31], [-5.68, 9.41, 25.63], [-9.44, 9.66, 7.3], [-11.32, 10.61, 8.26], [-9.44, 8.16, 8.37], [-7.55, 13.21, 8.2], [-5.66, 11.96, 9.51], [-9.44, 9.23, 9.82], [-7.55, 13.32, 11.01], [-9.44, 10.68, 10.98], [-11.32, 10.7, 10.98], [-9.44, 9.4, 12.39], [-9.44, 6.72, 12.27], [-7.55, 10.68, 13.66], [-9.44, 8.01, 13.66], [-11.32, 8.01, 13.66], [-9.44, 6.67, 14.99], [-9.44, 9.34, 14.99], [-7.55, 13.35, 16.33], [-5.66, 10.68, 16.33], [-7.55, 10.68, 16.33], [-9.44, 9.34, 17.66], [-9.44, 6.67, 17.66], [-7.55, 10.68, 19.0], [-9.44, 8.01, 19.0], [-7.55, 13.35, 19.0], [-9.44, 6.7, 20.37], [-9.43, 9.37, 20.3], [-11.34, 8.01, 21.65], [-5.67, 10.67, 21.68], [-7.55, 10.69, 21.67], [-9.45, 9.27, 22.91], [-5.67, 11.94, 23.1], [-7.58, 10.69, 24.36], [-9.46, 8.04, 24.27], [-7.57, 13.29, 24.31], [-9.5, 9.3, 25.59], [-5.66, 4.32, 7.3], [-3.77, 10.61, 8.26], [-1.89, 8.16, 8.37], [-3.77, 7.87, 8.2], [-1.89, 6.62, 9.51], [-1.89, 9.23, 9.82], [-3.78, 7.99, 11.01], [-5.66, 5.34, 10.98], [-7.55, 5.36, 10.98], [-5.66, 4.06, 12.39], [-1.89, 6.72, 12.27], [-3.77, 5.34, 13.66], [-1.89, 8.01, 13.66], [-3.77, 8.01, 13.66], [-1.89, 6.67, 14.99], [-5.66, 4.0, 14.99], [-3.77, 8.01, 16.33], [-1.89, 5.34, 16.33], [-3.77, 5.34, 16.33], [-1.89, 9.34, 17.66], [-1.89, 6.67, 17.66], [-3.77, 5.34, 19.0], [-1.89, 8.01, 19.0], [-3.77, 8.01, 19.0], [-1.88, 6.7, 20.36], [-5.66, 4.03, 20.31], [-3.77, 8.0, 21.67], [-1.88, 5.33, 21.68], [-3.77, 5.36, 21.66], [-1.88, 9.3, 22.95], [-1.88, 6.63, 23.09], [-3.76, 5.34, 24.38], [-1.88, 8.05, 24.3], [-3.77, 7.99, 24.32], [-5.63, 4.02, 25.65], [1.89, 4.32, 7.3], [0.0, 5.28, 8.26], [1.89, 2.82, 8.37], [0.0, 2.53, 8.2], [-13.21, 11.96, 9.51], [1.89, 3.9, 9.82], [-0.0, 2.65, 11.01], [1.89, 5.34, 10.98], [0.0, 5.36, 10.98], [1.89, 4.06, 12.39], [-13.21, 12.06, 12.27], [0.0, 0.0, 13.66], [1.89, 2.67, 13.66], [0.0, 2.67, 13.66], [-13.21, 12.01, 14.99], [1.89, 4.0, 14.99], [0.0, 2.67, 16.33], [-13.21, 10.68, 16.33], [0.0, 0.0, 16.33], [1.89, 4.0, 17.66], [-13.21, 12.01, 17.66], [0.0, 0.0, 19.0], [1.89, 2.67, 19.0], [0.0, 2.67, 19.0], [-13.21, 12.04, 20.37], [1.89, 4.03, 20.3], [-0.0, 2.66, 21.65], [-13.21, 10.67, 21.69], [0.0, 0.02, 21.66], [1.9, 3.95, 22.92], [-13.2, 11.94, 23.1], [-11.35, 16.04, 24.4], [-13.2, 13.38, 24.26], [0.01, 2.62, 24.3], [1.88, 3.97, 25.59], [-1.89, 4.32, 7.3], [-3.77, 5.28, 8.26], [-1.89, 2.82, 8.37], [0.0, 7.87, 8.2], [1.89, 6.62, 9.51], [-1.89, 3.9, 9.82], [-0.0, 7.99, 11.01], [-1.89, 5.34, 10.98], [-3.77, 5.36, 10.98], [-1.89, 4.06, 12.39], [-1.89, 1.38, 12.27], [0.0, 5.34, 13.66], [-1.89, 2.67, 13.66], [-3.77, 2.67, 13.66], [-1.89, 1.33, 14.99], [-1.89, 4.0, 14.99], [0.0, 8.01, 16.33], [1.89, 5.34, 16.33], [0.0, 5.34, 16.33], [-1.89, 4.0, 17.66], [-1.89, 1.33, 17.66], [0.0, 5.34, 19.0], [-1.89, 2.67, 19.0], [0.0, 8.01, 19.0], [-1.89, 1.36, 20.35], [-1.89, 4.02, 20.31], [0.01, 8.0, 21.66], [1.89, 5.33, 21.66], [0.0, 5.35, 21.66], [-1.88, 3.95, 22.96], [1.89, 6.63, 23.06], [0.03, 5.34, 24.37], [-1.87, 2.7, 24.31], [0.01, 7.98, 24.33], [-1.85, 4.04, 25.66], [2.35, 5.81, 36.17], [1.1, 4.01, 33.4], [-0.61, 7.78, 30.51], [-1.98, 5.53, 27.81], [-0.67, 7.95, 36.17], [-1.92, 6.14, 33.4], [-3.68, 9.65, 30.34], [-3.77, 8.12, 26.87], [-1.04, 4.21, 36.17], [-2.3, 2.41, 33.4], [-4.18, 6.11, 30.64], [-3.69, 2.64, 26.88], [-3.69, 10.08, 36.17], [-4.94, 8.28, 33.4], [-6.69, 12.33, 30.42], [-5.55, 10.84, 27.8], [-4.06, 6.35, 36.17], [-5.32, 4.54, 33.4], [-7.02, 8.23, 30.51], [-5.6, 5.56, 27.7], [-6.71, 12.22, 36.17], [-7.96, 10.41, 33.4], [-9.55, 14.22, 30.38], [-11.38, 8.04, 26.91], [-7.08, 8.48, 36.17], [-8.34, 6.68, 33.4], [-9.77, 10.67, 29.47], [-7.67, 8.29, 26.87], [-9.73, 14.35, 36.17], [-10.98, 12.55, 33.4], [2.15, 5.54, 29.54], [-11.37, 13.58, 26.92], [-10.1, 10.62, 36.17], [-11.36, 8.81, 33.4], [-12.75, 12.8, 30.47], [-13.18, 10.87, 27.89], [-13.12, 12.75, 36.17], [-14.38, 10.95, 33.4], [-0.93, 3.64, 30.41], [0.07, 2.83, 26.89]], "largest_force_eV_per_A": 0.077}, "notes_on_the_results": {"warnings": ["LaAlO₃'s bare levels, and so the dipole, are those of its partly filled plane, and may be far from a real surface's. So may the line-up, where the crystals hardly bond.", "The joined cell has rearranged, moving an atom of La in La by 3.5 Å, and another search could end elsewhere.", "Alone, the slab of La has rearranged, moving an atom of La by 2.0 Å. Its bare levels are that slab's, and the work is measured against it.", "In the joined cell, through much of the slab of La, some distances between neighbours have changed by about 0.4 Å beyond any strain, so it may no longer have the structure that is named."]}, "run_times": ["structure search with the learned potential PET-MAD and D3 (250 atoms): 959 s on 16 vCPUs (AMD EPYC).", "r²SCAN+rVV10 potentials and edges of a bulk crystal in our DFT code (5 atoms): 4 s on 16 vCPUs (AMD EPYC).", "HSE06 band edges of a bulk crystal in our DFT code (5 atoms): 5 s on 16 vCPUs (AMD EPYC).", "r²SCAN+rVV10 relaxation of a slab in our DFT code, 3 runs (210 to 250 atoms): 367 to 3,799 s each on 16 vCPUs (Intel Xeon).", "r²SCAN+rVV10 single point of a slab in our DFT code (250 atoms): 634 s on 60 vCPUs (Intel Xeon).", "r²SCAN+rVV10 single point of a slab in our DFT code (210 atoms): 412 s on 16 vCPUs (Intel Xeon).", "r²SCAN+rVV10 relaxation of a slab in our DFT code (40 atoms): 1,178 s on 16 vCPUs (Intel Xeon).", "r²SCAN+rVV10 single point of a slab in our DFT code (40 atoms): 219 s on 16 vCPUs (Intel Xeon)."]}